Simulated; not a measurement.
{"formula": "Hf2NbGe", "space_group": "P4/mmm", "property": "plasma frequency and Fermi velocity", "method": {"name": "r²SCAN", "program": "The DFT code and BoltzTraP2 26.3.1", "known_error": "In our tests on 28 metals, its plasma frequencies missed the measured ones by 13% in the median and were mostly too high, most of all in the magnets Fe and FeSn, at 1.7 and 2.6 times the measured."}, "notes": ["BoltzTraP2 interpolated the bands from 1568 irreducible k-points. The sums over the Fermi surface are at 300 K, without spin–orbit coupling. The plasma frequency is Drude's, unscreened. All electrons are taken to have one mean free path λ, which isn't calculated. Correlations that make electrons heavier are left out."], "values": {"plasma_frequency_eV": 4.13, "rms_fermi_velocity_1e5_m_per_s": 4.07, "resistivity_times_mean_free_path_1e-16_ohm_m2": 12.4, "lowest_plasma_frequency_eV": 3.77, "highest_plasma_frequency_eV": 4.3, "resistivity_times_mean_free_path_along_best_axis_1e-16_ohm_m2": 11.1, "resistivity_times_mean_free_path_along_worst_axis_1e-16_ohm_m2": 16.6}, "structure": {"cell": {"a": 3.511, "c": 6.138}, "sites": [["Hf", "2g", 0, 0, 0.2569], ["Nb", "1c", 0.5, 0.5, 0], ["Ge", "1d", 0.5, 0.5, 0.5]], "relaxed_in": "r²SCAN", "starting_structure": "a guess, made by putting other elements into a known structure and scaling its cell"}, "ground_state": {"method": "r²SCAN", "program": "dft", "energy_above_hull_meV_per_atom": 174, "magnetic_order": "none"}, "notes_on_the_results": {"notes": ["The plasma frequency is 4.30 eV in the ab plane and 3.77 along c, with a root mean square of 4.13. On their own k-mesh, these sums have 0.75 states per eV and atom at the Fermi level.", "The resistivity times λ is 11.1 × 10⁻¹⁶ Ω m² in the ab plane and 16.6 along c, with a harmonic mean of 12.4."]}, "run_times": {"this_property": ["r²SCAN single point with band energies, 6 runs (4 atoms, 576 k-points): from 8 s (bands at 105 k-points) to 17 s (bands at 320 k-points) on 4 vCPUs (AMD EPYC), summing to 81 s.", "r²SCAN single point with band energies (4 atoms, 576 k-points, bands at 1,568 k-points): 13 s on 16 vCPUs (AMD EPYC).", "BoltzTraP2, band interpolation and Boltzmann transport, 4 runs (4 atoms, 5 bands): from 6 s (105 irreducible k-points) to 24 s (1,568 irreducible k-points) on 4 vCPUs (AMD EPYC), summing to 45 s.", "Together these used 12 vCPU-minutes."]}}